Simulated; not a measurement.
{"solid": "W", "about": "An element, for the thermochemistry of conductors' atomic layer deposition. It was relaxed from a database's structure, with no shaking. No other forms were searched, so this needn't be the lowest or the usual one.", "method": "Plane-wave PAW DFT, with no Hubbard U or spin–orbit coupling. rev-vdW-DF2 made the structures, and the other functionals are single points on those. Each energy had a search for lower electronic states, and is extrapolated to no smearing. optB88-vdW is close kin to rev-vdW-DF2, so their agreement shows little, and RPBE has no dispersion, which leaves layered and molecular crystals strained or unbound. Every functional's thermal terms come from rev-vdW-DF2's harmonic phonons (by phonopy), at a fixed volume, with no electronic, magnetic or configurational entropy. Melting, sublimation and other changes of phase are ignored.", "in_rev-vdW-DF2": {"space_group": "Im-3m (229)", "volume_in_Å³_an_atom": 15.96, "shortest_distances_in_Å": {"W–W": 2.747}, "structure": {"cell": {"a_Å": 2.747, "b_Å": 2.747, "c_Å": 2.747, "alpha": 109.471, "beta": 109.471, "gamma": 109.471}, "fractional_positions": "W 0.0000 0.0000 0.0000"}, "phonons": {"atoms_in_the_supercell": 64, "highest_in_cm⁻¹_with_no_LO–TO_splitting": 217, "zero_point_energy_in_eV_an_atom": 0.029, "entropy_at_298_K_in_J/K_a_mole_of_formula_units": 33.2}}, "relaxed_in_each_other_functional": {"r²SCAN+rVV10": {"volume_changes_by_percent": -1.0}, "optB88-vdW": {"volume_changes_by_percent": 1.1}, "RPBE": {"volume_changes_by_percent": 2.4}}, "run_times": ["rev-vdW-DF2 relaxation of a crystal (1 atoms): 3 s on 16 vCPUs (AMD EPYC).", "rev-vdW-DF2 single point, with a search for lower electronic states (1 atoms): 7 s on 16 vCPUs (AMD EPYC).", "r²SCAN+rVV10 single point, with a search for lower electronic states (1 atoms): 6 s on 16 vCPUs (AMD EPYC).", "optB88-vdW single point, with a search for lower electronic states (1 atoms): 9 s on 16 vCPUs (AMD EPYC).", "RPBE single point, with a search for lower electronic states (1 atoms): 5 s on 16 vCPUs (AMD EPYC).", "rev-vdW-DF2 forces for phonopy's finite displacements, in the DFT code (64 atoms): 145 s on 16 vCPUs (AMD EPYC).", "r²SCAN+rVV10 relaxation of a crystal (1 atoms): 3 s on 16 vCPUs (AMD EPYC).", "optB88-vdW relaxation of a crystal (1 atoms): 4 s on 16 vCPUs (AMD EPYC).", "RPBE relaxation of a crystal (1 atoms): 4 s on 16 vCPUs (AMD EPYC)."]}